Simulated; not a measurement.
{"material": "F-43m AlP(111)A on I4/mcm TlInSe₂(100)", "family": "junctions of semiconductors and insulators", "design": {"substrate": "TlInSe2", "film": "AlP", "fit": 1}, "method": "One abrupt interface between two stoichiometric slabs in vacuum, at 0 K, with the film strained to the substrate. Indices are on the axes of each space group's standard setting. Each crystal was relaxed beforehand in r²SCAN+rVV10 in VASP. The learned potential PET-MAD ranked its faces and endings, and with D3 chose the arrangement, and but for magnetic metals and some other magnets set the film's thinning and inner displacements and each slab's far face, which DFT holds as they are. r²SCAN+rVV10 in our DFT code (PAW, 480 eV, dipole correction) relaxed up to 6 Å on each side of the interface, and the same atoms of each slab alone, for up to three pairs of endings. The values are those of the pair with the highest work of separation less the cost of its two cuts, which is the potential's less what the bare slabs gain in DFT. Band edges are those of the unstrained bulk crystals in HSE06, plus any spin–orbit shift, lined up by the atoms' potentials in each slab's middle, and followed to the interface along any field there. The spin–orbit shifts of TlInSe₂ are HSE06's own, on that build. They're how far the whole zone's edges move, against the mean potential, when the coupling is turned on.", "check_against_measurements": {"summary": "The valence offsets were compared with published measurements on 103 pairs, whatever face was measured, and the conduction offsets on 40, many of them derived from measured gaps. They were 0.91 and 0.93 eV off (root mean square). Half of the valence offsets were within 0.38 eV, but 19 missed by over 1 eV, and the worst by 3.9 eV. Sorted afterwards, those with a face that is said to be made neutral by a partly filled plane, or with a warning of a field, did no better than predicting no change, and those with a gap of over 6 eV were about 1.2 eV off. The work and the dipole are unchecked. About a fifth of the library was added after this comparison: most of its magnets, ordered alloys and semimetals, every crystal of over 24 atoms, and those with Pr, Nd or a noble gas.", "properties": {"valence offset": {"bar": "missed, with a mean error in a change of 0.92 eV, against a bar of 0.35 and 1.76 for predicting no change", "least_change_taken_as_resolved": "0.95 eV"}, "conduction offset": {"bar": "missed, with a mean error in a change of 0.70 eV, against a bar of 0.35 and 1.42 for predicting no change", "least_change_taken_as_resolved": "0.95 eV"}}}, "known_limit": "Our DFT code often warns that a k-mesh, which is shifted off Γ, lacks the crystal's symmetry. For 107 bulk crystals with that warning, the HSE06 gaps were within 0.1 eV of VASP's. Its effect on the slabs is untested.", "warnings": ["Nothing tests how far the two crystals would react in time, or whether this interface could be grown. Other faces, endings or oxygen contents can give very different values."], "caution": "Some of these results are doubtful; see the notes after them.", "substrate": {"formula": "TlInSe2", "space_group": "I4/mcm", "lattice_lengths_A": [8.07, 8.07, 6.866], "face": "(100)", "cells_in_the_ending": 1, "outer_planes_before_relaxing": "Se₂, Tl₂In₂ at 1.4 Å, Se₂ at 2.8 Å", "on_the_relaxed_bare_face": "each element's outermost atom lies at a depth of 0.0 Å for Se, 1.3 Å for In and 1.5 Å for Tl", "hse06_gap_eV": 0.9, "r2scan_rvv10_gap_without_spin_orbit_coupling_eV": 0.93, "spin_orbit_coupling_included": true, "bare_ionisation_energy_eV": 5.72, "bare_electron_affinity_eV": 4.83}, "film": {"formula": "AlP", "space_group": "F-43m", "lattice_lengths_A": [5.464, 5.464, 5.464], "face": "(111)A", "cells_in_the_ending": 4, "outer_planes_before_relaxing": "P, Al₄ at 2.4 Å", "on_the_relaxed_bare_face": "each element's outermost atom lies at a depth of 0.0 Å for P and 1.4 Å for Al", "note": "The lattice lengths are the unstrained crystal's, and the bare levels the strained film's.", "hse06_gap_eV": 2.27, "r2scan_rvv10_gap_without_spin_orbit_coupling_eV": 1.86, "spin_orbit_coupling_included": false, "bare_ionisation_energy_eV": 6.64, "bare_electron_affinity_eV": 4.38}, "fit": "8 cells of AlP(111)A on 2 of TlInSe₂(100), with [10-1] along [010], in 110.8 Å² and 208 atoms; the film is strained by +4.4% and +2.6% in the plane and −1.5% along its normal", "values": {"valence_offset_eV": -1.82, "conduction_offset_eV": -0.45, "work_of_separation_J_per_m2": 0.86, "shortest_distance_across_A": 2.26, "interface_dipole_eV": -0.9, "alignment": "staggered (type II), with the lower conduction edge in AlP and the higher valence edge in TlInSe₂"}, "standard_errors": {"work_of_separation_J_per_m2": 0.09, "valence_offset_eV": 0.81, "conduction_offset_eV": 0.81, "interface_dipole_eV": 0.31, "shortest_distance_across_A": 0.12}, "definitions": {"valence_offset_eV": "The film's valence edge less the substrate's.", "conduction_offset_eV": "The film's conduction edge less the substrate's.", "work_of_separation_J_per_m2": "The energy to part the interface into two relaxed slabs, with the film still strained.", "shortest_distance_across_A": "The shortest distance between an atom of the substrate and one of the film.", "interface_dipole_eV": "How far joining raises the film's levels against the substrate's, from where a common vacuum level puts them.", "standard_errors": "Rough allowances for tied endings, a field in a slab, charge in r²SCAN's bands or a semimetal's gap on the k-mesh. They aren't statistical, and leave out the method's own error."}, "search": ["the learned potential PET-MAD, with D3's dispersion, relaxed 32 placings of 2 pairs of endings, and has a work of separation of 0.83 J/m² for this one", "TlInSe₂ ends, before relaxing and in one cell of its face, in Se₂, Tl₂In₂ at 1.4 Å, Se₂ at 2.8 Å", "AlP(111)A is made neutral by a partly filled outer plane, and ends, before relaxing and in 4 cells of its face, in P, Al₄ at 2.4 Å"], "other_endings": ["in the same DFT with AlP ending in Al₃, P₄ at 0.8 Å, which ranks 0.01 J/m² behind: valence offset −0.19 eV, conduction offset +1.17 eV, dipole −0.28 eV and work of separation 0.67 J/m², with a bare ionisation energy of 5.64 eV for AlP and Al–Se nearest across (its joined cell's furthest atom, of Tl, moved 3.16 Å; less sure, for a rearranged joined cell)", "another pair of endings ties with the first, in this ranking or in the potential's alone, so its values could have come first"], "bonding": "shortest distance across 2.26 Å (Al–Se, the film's atom first); contacts within 1.17 times their covalent radii and 0.7 Å of both atoms' shortest: Al–Se 3.6 per nm² at 2.26–2.39 Å, P–In 3.6 per nm² at 2.55–2.79 Å", "structure": {"cell_A": [[0.0, 8.07, 0.0], [-13.732, 0.0, 0.0], [0.0, 0.0, 60.48]], "symbols": "Se Se Tl Tl In In Se Se Se Se Tl Tl In In Se Se Se Se Tl Tl In In Se Se Se Se Tl Tl In In Se Se Se Se Tl Tl In In Se Se Se Se Tl Tl In In Se Se Se Se Tl Tl In In Se Se Se Se Tl Tl In In Se Se Se Se Tl Tl In In Se Se Se Se Tl Tl In In Se Se Se Se Tl Tl In In Se Se Se Se Tl Tl In In Se Se P P P Al Al Al Al P P P P Al Al Al Al P P P P Al Al Al Al P P P P Al Al Al Al P P P P Al Al Al Al P P P P Al Al Al Al P P P P Al Al Al Al P P P P Al Al Al Al P P P P Al Al Al Al P P P P Al Al Al Al P P P P Al Al Al Al P P P P Al Al Al Al P P P P Al Al Al Al P P P P Al Al Al Al P", "substrate_atoms": 96, "positions_from_the_learned_potential_A": [[-3.44, 6.63, 7.64], [-6.87, 1.44, 7.64], [-5.16, 4.06, 9.13], [-1.72, 4.01, 9.13], [-5.15, 0.01, 8.94], [-1.72, 8.07, 8.94], [-3.43, 1.41, 10.38], [-0.0, 6.66, 10.38], [-13.73, 2.64, 11.65], [-3.43, 5.43, 11.65], [-1.72, 0.0, 13.04], [-5.15, 0.0, 13.04], [-1.72, 4.04, 13.04], [-5.15, 4.04, 13.04], [-6.87, 5.44, 14.44], [-3.43, 2.63, 14.44], [-3.43, 6.67, 15.68], [-6.87, 1.4, 15.68], [-5.15, 4.04, 17.08], [-1.72, 4.04, 17.08], [-5.15, 0.0, 17.08], [-1.72, 0.0, 17.08], [-3.43, 1.4, 18.48], [-6.87, 6.67, 18.48], [-0.0, 2.63, 19.71], [-3.43, 5.44, 19.71], [-1.72, 0.0, 21.11], [-5.15, 0.0, 21.11], [-1.72, 4.04, 21.11], [-5.15, 4.04, 21.11], [-6.87, 5.44, 22.51], [-3.43, 2.63, 22.51], [-3.43, 6.67, 23.75], [-6.87, 1.4, 23.75], [-5.15, 4.04, 25.15], [-1.72, 4.04, 25.15], [-5.15, 0.0, 25.15], [-1.72, 0.0, 25.15], [-3.43, 1.39, 26.6], [-6.85, 6.63, 26.5], [-13.5, 3.17, 28.21], [-3.51, 5.22, 28.19], [-1.17, 0.32, 28.66], [-5.1, 7.87, 28.91], [-1.73, 3.94, 29.62], [-5.2, 3.7, 29.49], [-6.51, 5.55, 30.91], [-2.97, 0.32, 31.19], [-10.31, 6.63, 7.64], [-0.01, 1.44, 7.64], [-12.02, 4.06, 9.13], [-8.59, 4.01, 9.13], [-12.02, 0.01, 8.94], [-8.59, 8.07, 8.94], [-10.3, 1.41, 10.38], [-6.87, 6.66, 10.38], [-6.87, 2.64, 11.65], [-10.3, 5.43, 11.65], [-8.58, 0.0, 13.04], [-12.02, 0.0, 13.04], [-8.58, 4.04, 13.04], [-12.02, 4.04, 13.04], [-13.73, 5.44, 14.44], [-10.3, 2.63, 14.44], [-10.3, 6.67, 15.68], [0.0, 1.4, 15.68], [-12.02, 4.04, 17.08], [-8.58, 4.04, 17.08], [-12.02, 0.0, 17.08], [-8.58, 0.0, 17.08], [-10.3, 1.4, 18.48], [0.0, 6.67, 18.48], [-6.87, 2.63, 19.71], [-10.3, 5.44, 19.71], [-8.58, 0.0, 21.11], [-12.02, 0.0, 21.11], [-8.58, 4.04, 21.11], [-12.02, 4.04, 21.11], [-13.73, 5.44, 22.51], [-10.3, 2.63, 22.51], [-10.3, 6.67, 23.75], [0.0, 1.4, 23.75], [-12.02, 4.04, 25.15], [-8.58, 4.04, 25.15], [-12.02, 0.0, 25.15], [-8.58, 0.0, 25.15], [-10.29, 1.39, 26.57], [-0.01, 6.61, 26.48], [-7.2, 2.99, 28.12], [-10.3, 5.41, 27.62], [-8.42, 0.14, 29.02], [-11.79, 0.28, 29.23], [-8.74, 4.67, 29.64], [-11.9, 4.82, 29.71], [-0.42, 5.75, 31.01], [-10.35, 2.76, 30.79], [-1.09, 7.24, 52.82], [-11.45, 1.17, 52.84], [-1.1, 3.16, 52.82], [-10.03, 7.67, 51.89], [-0.48, 5.2, 51.9], [-10.02, 2.73, 51.89], [-13.71, 1.17, 51.94], [-13.72, 1.16, 49.56], [-10.3, 3.2, 49.59], [-13.7, 5.2, 49.58], [-10.3, 7.19, 49.59], [-2.29, 5.2, 48.84], [-12.6, 7.23, 48.85], [-2.27, 1.16, 48.85], [-12.6, 3.16, 48.85], [-12.6, 3.17, 46.47], [-2.3, 1.16, 46.47], [-12.6, 7.21, 46.47], [-2.3, 5.19, 46.47], [-1.16, 7.21, 45.74], [-11.46, 1.16, 45.74], [-1.16, 3.17, 45.74], [-11.46, 5.19, 45.74], [-11.45, 5.19, 43.37], [-1.15, 3.17, 43.37], [-11.45, 1.16, 43.37], [-1.15, 7.21, 43.37], [-0.02, 1.16, 42.63], [-10.32, 3.17, 42.63], [-0.02, 5.19, 42.63], [-10.32, 7.21, 42.63], [-10.31, 7.21, 40.26], [-0.01, 5.19, 40.26], [-10.31, 3.17, 40.26], [-0.01, 1.16, 40.26], [-12.61, 3.17, 39.52], [-2.31, 1.16, 39.52], [-12.61, 7.21, 39.52], [-2.31, 5.19, 39.52], [-2.32, 5.18, 37.15], [-12.6, 7.18, 37.13], [-2.32, 1.16, 37.15], [-12.62, 3.12, 37.13], [-11.51, 5.14, 36.4], [-1.18, 3.17, 36.45], [-11.45, 1.11, 36.38], [-1.18, 7.2, 36.53], [-1.2, 7.2, 34.16], [-11.44, 1.05, 33.94], [-1.21, 3.18, 34.01], [-11.53, 5.08, 34.02], [-3.52, 3.19, 33.34], [-0.07, 5.21, 33.31], [-10.41, 3.11, 33.17], [-0.04, 1.14, 33.83], [-3.45, 2.58, 31.05], [-7.96, 3.21, 52.82], [-4.58, 5.2, 52.84], [-7.96, 7.19, 52.82], [-3.17, 3.64, 51.89], [-7.34, 1.17, 51.9], [-3.16, 6.76, 51.89], [-6.84, 5.2, 51.94], [-6.86, 5.2, 49.56], [-3.43, 7.24, 49.59], [-6.83, 1.16, 49.58], [-3.44, 3.16, 49.59], [-9.16, 1.16, 48.84], [-5.73, 3.2, 48.85], [-9.14, 5.2, 48.85], [-5.73, 7.19, 48.85], [-5.73, 7.21, 46.47], [-9.16, 5.19, 46.47], [-5.73, 3.17, 46.47], [-9.16, 1.16, 46.47], [-8.03, 3.17, 45.74], [-4.6, 5.19, 45.74], [-8.03, 7.21, 45.74], [-4.6, 1.16, 45.74], [-4.59, 1.16, 43.37], [-8.02, 7.21, 43.37], [-4.59, 5.19, 43.37], [-8.02, 3.17, 43.37], [-6.88, 5.19, 42.63], [-3.45, 7.21, 42.63], [-6.88, 1.16, 42.63], [-3.45, 3.17, 42.63], [-3.44, 3.17, 40.26], [-6.87, 1.16, 40.26], [-3.44, 7.21, 40.26], [-6.87, 5.19, 40.26], [-5.74, 7.21, 39.52], [-9.17, 5.19, 39.52], [-5.74, 3.17, 39.52], [-9.17, 1.16, 39.52], [-9.16, 1.17, 37.1], [-5.77, 3.22, 37.13], [-9.21, 5.19, 37.12], [-5.76, 7.21, 37.13], [-4.64, 1.19, 36.54], [-8.06, 7.19, 36.42], [-4.6, 5.22, 36.4], [-8.07, 3.21, 36.4], [-8.09, 3.25, 33.94], [-4.54, 5.29, 33.97], [-8.1, 7.18, 34.0], [-4.69, 1.25, 34.17], [-10.4, 7.0, 33.11], [-7.0, 1.17, 33.85], [-3.46, 7.42, 33.4], [-6.83, 5.25, 33.26], [-10.26, 6.56, 30.87]], "relaxed_positions_A": [[-3.44, 6.63, 7.64], [-6.87, 1.44, 7.64], [-5.16, 4.06, 9.13], [-1.72, 4.01, 9.13], [-5.15, 0.01, 8.94], [-1.72, 8.07, 8.94], [-3.43, 1.41, 10.38], [-0.0, 6.66, 10.38], [-13.73, 2.64, 11.65], [-3.43, 5.43, 11.65], [-1.72, 0.0, 13.04], [-5.15, 0.0, 13.04], [-1.72, 4.04, 13.04], [-5.15, 4.04, 13.04], [-6.87, 5.44, 14.44], [-3.43, 2.63, 14.44], [-3.43, 6.67, 15.68], [-6.87, 1.4, 15.68], [-5.15, 4.04, 17.08], [-1.72, 4.04, 17.08], [-5.15, 0.0, 17.08], [-1.72, 0.0, 17.08], [-3.43, 1.4, 18.48], [-6.87, 6.67, 18.48], [0.0, 2.63, 19.71], [-3.43, 5.44, 19.71], [-1.72, 0.0, 21.11], [-5.15, 0.0, 21.11], [-1.72, 4.04, 21.11], [-5.15, 4.04, 21.11], [-6.87, 5.44, 22.51], [-3.43, 2.63, 22.51], [-3.43, 6.67, 23.75], [-6.87, 1.4, 23.75], [-5.15, 4.04, 25.15], [-1.72, 4.04, 25.15], [-5.15, 0.0, 25.15], [-1.72, 0.0, 25.15], [-3.43, 1.43, 26.55], [-6.86, 6.7, 26.55], [-13.58, 3.11, 28.09], [-3.45, 5.43, 27.72], [-1.55, 0.39, 29.03], [-5.12, 8.39, 29.11], [-1.82, 4.22, 29.4], [-5.06, 4.16, 29.37], [-6.62, 5.74, 30.82], [-3.33, -1.23, 30.91], [-10.31, 6.63, 7.64], [-0.01, 1.44, 7.64], [-12.02, 4.06, 9.13], [-8.59, 4.01, 9.13], [-12.02, 0.01, 8.94], [-8.59, 8.07, 8.94], [-10.3, 1.41, 10.38], [-6.87, 6.66, 10.38], [-6.87, 2.64, 11.65], [-10.3, 5.43, 11.65], [-8.58, 0.0, 13.04], [-12.02, 0.0, 13.04], [-8.58, 4.04, 13.04], [-12.02, 4.04, 13.04], [-13.73, 5.44, 14.44], [-10.3, 2.63, 14.44], [-10.3, 6.67, 15.68], [0.0, 1.4, 15.68], [-12.02, 4.04, 17.08], [-8.58, 4.04, 17.08], [-12.02, 0.0, 17.08], [-8.58, 0.0, 17.08], [-10.3, 1.4, 18.48], [0.0, 6.67, 18.48], [-6.87, 2.63, 19.71], [-10.3, 5.44, 19.71], [-8.58, 0.0, 21.11], [-12.02, 0.0, 21.11], [-8.58, 4.04, 21.11], [-12.02, 4.04, 21.11], [-13.73, 5.44, 22.51], [-10.3, 2.63, 22.51], [-10.3, 6.67, 23.75], [0.0, 1.4, 23.75], [-12.02, 4.04, 25.15], [-8.58, 4.04, 25.15], [-12.02, 0.0, 25.15], [-8.58, 0.0, 25.15], [-10.29, 1.43, 26.55], [-0.01, 6.7, 26.55], [-7.07, 3.12, 28.12], [-10.3, 5.46, 27.51], [-8.44, 0.27, 29.01], [-11.99, 0.24, 29.04], [-8.71, 4.72, 29.53], [-11.87, 4.65, 29.48], [-0.14, 5.72, 30.82], [-10.29, 2.71, 30.67], [-1.07, 7.16, 52.67], [-11.43, 1.09, 52.68], [-1.08, 3.08, 52.66], [-10.01, 7.59, 51.74], [-0.46, 5.12, 51.74], [-10.01, 2.65, 51.74], [-13.69, 1.09, 51.78], [-13.7, 1.08, 49.4], [-10.28, 3.12, 49.43], [-13.68, 5.12, 49.43], [-10.28, 7.12, 49.43], [-2.27, 5.12, 48.68], [-12.58, 7.16, 48.7], [-2.25, 1.09, 48.7], [-12.58, 3.08, 48.7], [-12.58, 3.1, 46.32], [-2.28, 1.08, 46.32], [-12.58, 7.13, 46.32], [-2.28, 5.11, 46.32], [-1.14, 7.13, 45.58], [-11.44, 1.08, 45.58], [-1.14, 3.1, 45.58], [-11.44, 5.11, 45.58], [-11.43, 5.11, 43.21], [-1.13, 3.1, 43.21], [-11.43, 1.08, 43.21], [-1.13, 7.13, 43.21], [0.0, 1.08, 42.47], [-10.3, 3.1, 42.47], [0.0, 5.11, 42.47], [-10.3, 7.13, 42.47], [-10.29, 7.13, 40.1], [0.01, 5.11, 40.1], [-10.29, 3.1, 40.1], [0.01, 1.08, 40.1], [-12.59, 3.1, 39.37], [-2.29, 1.08, 39.37], [-12.59, 7.13, 39.37], [-2.29, 5.11, 39.37], [-2.3, 5.12, 37.0], [-12.58, 7.12, 37.0], [-2.29, 1.1, 36.99], [-12.6, 3.07, 36.98], [-11.48, 5.08, 36.24], [-1.17, 3.12, 36.23], [-11.45, 1.06, 36.22], [-1.15, 7.14, 36.32], [-1.19, 7.14, 33.97], [-11.42, 1.01, 33.81], [-1.19, 3.13, 33.81], [-11.47, 5.06, 33.88], [-3.49, 3.13, 32.92], [-0.01, 5.17, 33.13], [-10.37, 3.07, 33.02], [-0.03, 1.08, 33.61], [-3.42, 2.67, 30.63], [-7.94, 3.13, 52.67], [-4.56, 5.12, 52.68], [-7.94, 7.12, 52.66], [-3.15, 3.56, 51.74], [-7.32, 1.09, 51.74], [-3.14, 6.69, 51.74], [-6.82, 5.12, 51.78], [-6.84, 5.12, 49.4], [-3.42, 7.16, 49.43], [-6.81, 1.08, 49.43], [-3.42, 3.08, 49.43], [-9.14, 1.08, 48.68], [-5.72, 3.12, 48.7], [-9.12, 5.12, 48.7], [-5.72, 7.12, 48.7], [-5.71, 7.13, 46.32], [-9.14, 5.11, 46.32], [-5.71, 3.1, 46.32], [-9.14, 1.08, 46.32], [-8.01, 3.1, 45.58], [-4.58, 5.11, 45.58], [-8.01, 7.13, 45.58], [-4.58, 1.08, 45.58], [-4.57, 1.08, 43.21], [-8.0, 7.13, 43.21], [-4.57, 5.11, 43.21], [-8.0, 3.1, 43.21], [-6.86, 5.11, 42.47], [-3.43, 7.13, 42.47], [-6.86, 1.08, 42.47], [-3.43, 3.1, 42.47], [-3.42, 3.1, 40.1], [-6.86, 1.08, 40.1], [-3.42, 7.13, 40.1], [-6.86, 5.11, 40.1], [-5.72, 7.13, 39.37], [-9.15, 5.11, 39.37], [-5.72, 3.1, 39.37], [-9.15, 1.08, 39.37], [-9.15, 1.1, 36.98], [-5.74, 3.09, 37.0], [-9.17, 5.12, 36.98], [-5.72, 7.13, 36.99], [-4.59, 1.09, 36.26], [-8.03, 7.14, 36.27], [-4.6, 5.09, 36.26], [-8.03, 3.13, 36.23], [-8.04, 3.15, 33.8], [-4.56, 5.09, 33.92], [-8.07, 7.13, 33.89], [-4.58, 1.12, 33.87], [-10.34, 6.99, 32.94], [-6.9, 1.08, 33.61], [-3.49, 7.13, 33.15], [-6.8, 5.19, 33.13], [-10.27, 6.58, 30.7]], "largest_force_eV_per_A": 0.029}, "notes_on_the_results": {"warnings": ["The slab of AlP carries a field, by which its levels are put 0.26 eV lower at the interface than in its middle. The values are less sure for that.", "Alone, the slab of AlP has states deep in its gap, as a face that isn't fully reconstructed does. Its bare levels, the dipole and the work may therefore be far from a real surface's, and so may the line-up where the crystals hardly bond.", "The joined cell has rearranged, moving an atom of Se in TlInSe₂ by 3.9 Å, and another search could end elsewhere.", "The crystals have begun to react or mix, and the values include that. These atoms have lost at least half of their shortest bonds to their own crystal, and are bonded to the other: 1 Se of TlInSe₂ (from In to Al).", "Alone, the slab of AlP has rearranged, moving an atom of P by 2.4 Å. Its bare levels are that slab's, and the work is measured against it.", "The comparison with measurements had no search of the whole zone, and took every spin–orbit shift from r²SCAN, so it doesn't test how the edges of TlInSe₂ are found here."]}, "run_times": ["structure search with the learned potential PET-MAD and D3 (208 atoms): 610 s on 16 vCPUs (AMD EPYC).", "r²SCAN+rVV10 potentials and edges of a bulk crystal in our DFT code, 2 runs (2 to 8 atoms): 6 to 12 s each on 16 vCPUs (AMD EPYC).", "HSE06 band edges of a bulk crystal in our DFT code, 2 runs (2 to 8 atoms): 4 to 34 s each on 16 vCPUs (AMD EPYC, Intel Xeon).", "r²SCAN+rVV10 relaxation of a slab in our DFT code, 5 runs (96 to 208 atoms): 69 to 2,717 s each on 16 vCPUs (AMD EPYC, Intel Xeon).", "r²SCAN+rVV10 single point of a slab in our DFT code, 5 runs (96 to 208 atoms): 46 to 404 s each on 16 vCPUs (AMD EPYC).", "HSE06 band edges of TlInSe₂, at listed points and over the zone, in our DFT code (8 atoms): 14 s on 16 vCPUs (AMD EPYC).", "HSE06 band edges of TlInSe₂ over the zone, without and with spin–orbit coupling, each started from r²SCAN, in our DFT code (8 atoms): 82 s on 16 vCPUs (Intel Xeon).", "HSE06 band edges of AlP, at listed points and over the zone, in our DFT code (2 atoms): 7 s on 16 vCPUs (Intel Xeon)."]}